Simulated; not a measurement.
{"material": "Pmc2₁ ScAlN₂(110) [wurtzite (10-10)] on Pn-3m SiC₂N₄(110)", "family": "junctions of semiconductors and insulators", "design": {"substrate": "SiC2N4", "film": "ScAlN2", "fit": 1}, "method": "One abrupt interface between two stoichiometric slabs in vacuum, at 0 K, with the film strained to the substrate. Indices are on the axes of each space group's standard setting. Each crystal was relaxed beforehand in r²SCAN+rVV10 in VASP. The learned potential PET-MAD ranked its faces and endings, and with D3 chose the arrangement, and but for magnetic metals and some other magnets set the film's thinning and inner displacements and each slab's far face, which DFT holds as they are. r²SCAN+rVV10 in our DFT code (PAW, 480 eV, dipole correction) relaxed up to 6 Å on each side of the interface, and the same atoms of each slab alone, for up to three pairs of endings. The values are those of the pair with the highest work of separation less the cost of its two cuts, which is the potential's less what the bare slabs gain in DFT. Band edges are those of the unstrained bulk crystals in HSE06, plus any spin–orbit shift from r²SCAN in VASP, lined up by the atoms' potentials in each slab's middle, and followed to the interface along any field there.", "check_against_measurements": {"summary": "The valence offsets were compared with published measurements on 103 pairs, whatever face was measured, and the conduction offsets on 40, many of them derived from measured gaps. They were 0.91 and 0.93 eV off (root mean square). Half of the valence offsets were within 0.38 eV, but 19 missed by over 1 eV, and the worst by 3.9 eV. Sorted afterwards, those with a face that is said to be made neutral by a partly filled plane, or with a warning of a field, did no better than predicting no change, and those with a gap of over 6 eV were about 1.2 eV off. The work and the dipole are unchecked. About a fifth of the library was added after this comparison: most of its magnets, ordered alloys and semimetals, every crystal of over 24 atoms, and those with Pr, Nd or a noble gas.", "properties": {"valence offset": {"bar": "missed, with a mean error in a change of 0.92 eV, against a bar of 0.35 and 1.76 for predicting no change", "least_change_taken_as_resolved": "0.95 eV"}, "conduction offset": {"bar": "missed, with a mean error in a change of 0.70 eV, against a bar of 0.35 and 1.42 for predicting no change", "least_change_taken_as_resolved": "0.95 eV"}}}, "warnings": ["ScAlN₂ is a small ordered cell, which stands for a crystal whose mixed atoms are usually disordered. Its gap and band edges may differ from a random one's by a few tenths of an eV.", "Nothing tests how far the two crystals would react in time, or whether this interface could be grown. Other faces, endings or oxygen contents can give very different values."], "caution": "Some of these results are doubtful; see the notes after them.", "substrate": {"formula": "SiC2N4", "space_group": "Pn-3m", "lattice_lengths_A": [6.639, 6.639, 6.639], "face": "(110)", "cells_in_the_ending": 1, "outer_planes_before_relaxing": "N, C at 1.0 Å, N at 2.0 Å (the cut goes through a plane of N₂, and leaves it partly filled, with N)", "on_the_relaxed_bare_face": "each element's outermost atom lies at a depth of 0.0 Å for N, 0.0 Å for C and 0.7 Å for Si", "hse06_gap_eV": 5.56, "r2scan_rvv10_gap_without_spin_orbit_coupling_eV": 4.79, "spin_orbit_coupling_included": false, "bare_ionisation_energy_eV": 7.18, "bare_electron_affinity_eV": 1.62}, "film": {"formula": "ScAlN2", "space_group": "Pmc2_1", "lattice_lengths_A": [3.322, 5.916, 4.934], "face": "(110)", "cells_in_the_ending": 1, "outer_planes_before_relaxing": "ScAlN₂, ScAlN₂ at 1.0 Å, ScAlN₂ at 3.0 Å", "on_the_relaxed_bare_face": "each element's outermost atom lies at a depth of 0.0 Å for Sc, 0.1 Å for N and 0.6 Å for Al", "note": "The lattice lengths are the unstrained crystal's, and the bare levels the strained film's.", "hse06_gap_eV": 4.21, "r2scan_rvv10_gap_without_spin_orbit_coupling_eV": 3.37, "spin_orbit_coupling_included": false, "bare_ionisation_energy_eV": 5.27, "bare_electron_affinity_eV": 1.07}, "fit": "2 cells of ScAlN₂(110) on 1 of SiC₂N₄(110), with [1-10] along [001], in 62.3 Å² and 168 atoms; the film is strained by −2.1% and −4.9% in the plane and +4.0% along its normal", "values": {"valence_offset_eV": 0.94, "conduction_offset_eV": -0.41, "work_of_separation_J_per_m2": 0.85, "shortest_distance_across_A": 1.93, "interface_dipole_eV": -0.97, "alignment": "straddling (type I), with the lower conduction edge in ScAlN₂ and the higher valence edge in ScAlN₂"}, "standard_errors": {}, "definitions": {"valence_offset_eV": "The film's valence edge less the substrate's.", "conduction_offset_eV": "The film's conduction edge less the substrate's.", "work_of_separation_J_per_m2": "The energy to part the interface into two relaxed slabs, with the film still strained.", "shortest_distance_across_A": "The shortest distance between an atom of the substrate and one of the film.", "interface_dipole_eV": "How far joining raises the film's levels against the substrate's, from where a common vacuum level puts them."}, "search": ["the learned potential PET-MAD, with D3's dispersion, relaxed 32 placings, and has a work of separation of 0.52 J/m² for this one", "SiC₂N₄ ends, before relaxing and in one cell of its face, in N, C at 1.0 Å, N at 2.0 Å (the cut goes through a plane of N₂, and leaves it partly filled, with N)", "ScAlN₂ ends, before relaxing and in one cell of its face, in ScAlN₂, ScAlN₂ at 1.0 Å, ScAlN₂ at 3.0 Å", "ScAlN₂'s indices are on its ordered cell's axes, and its (110) is the (10-10) face of its parent wurtzite"], "other_endings": [], "bonding": "shortest distance across 1.93 Å (Al–N, the film's atom first); contacts within 1.17 times their covalent radii and 0.7 Å of both atoms' shortest: Al–N 1.6 per nm² at 1.93 Å, Sc–N 3.2 per nm² at 2.35–2.41 Å, Al–Si 1.6 per nm² at 2.60 Å", "structure": {"cell_A": [[6.639, 0.0, 0.0], [0.0, 9.39, 0.0], [0.0, 0.0, 53.76]], "symbols": "N C N Si Si C C N N N N N N C C N N Si Si C C N N N N N N C C N N Si Si C C N N N N N N C C N N Si Si C C N N N N N C N N Sc Al N N Al Sc N N Sc Al N N Al Sc N N Sc Al N N Al Sc N N Sc Al N N Al Sc N N Sc Al N N Al Sc N N Sc Al N N Al Sc N N Sc Al N N Al Sc N N Sc Al N N Al Sc N N Sc Al N N Al Sc N N Sc Al N N Al Sc N N Sc Al N N Al Sc N N Sc Al N N Al Sc N N Sc Al N N Al Sc N N Sc Al N N Al Sc N", "substrate_atoms": 56, "positions_from_the_learned_potential_A": [[1.83, 4.97, 7.35], [1.46, 5.06, 8.47], [1.13, 5.14, 9.69], [6.59, 5.15, 10.79], [3.69, 0.44, 11.32], [4.73, 7.36, 10.93], [5.07, 2.67, 10.69], [3.88, 8.24, 11.17], [5.46, 6.46, 10.71], [4.66, 1.5, 10.57], [5.55, 3.74, 10.76], [2.43, 1.0, 12.22], [0.52, 5.23, 12.38], [1.7, 0.45, 13.05], [1.46, 4.98, 13.11], [0.97, 0.0, 13.86], [2.35, 4.69, 13.86], [0.0, 0.0, 15.22], [3.32, 4.69, 15.22], [4.98, 2.35, 15.22], [4.98, 7.04, 15.22], [4.29, 3.33, 15.22], [5.67, 1.37, 15.22], [4.29, 6.06, 15.22], [5.67, 8.02, 15.22], [2.35, 4.69, 16.59], [0.97, 0.0, 16.59], [1.66, 4.69, 17.57], [1.66, 0.0, 17.57], [0.97, 4.69, 18.55], [2.35, 0.0, 18.55], [0.0, 4.69, 19.92], [3.32, 0.0, 19.92], [4.98, 7.04, 19.92], [4.98, 2.35, 19.92], [4.29, 8.02, 19.92], [5.67, 6.06, 19.92], [4.29, 1.37, 19.92], [5.67, 3.33, 19.92], [2.25, 0.07, 21.23], [0.96, 4.66, 21.32], [1.15, 9.39, 21.69], [1.86, 4.68, 22.08], [0.02, 9.36, 22.16], [2.79, 4.75, 22.87], [6.38, 8.83, 23.72], [3.58, 4.16, 24.26], [4.96, 1.74, 24.15], [5.11, 6.43, 24.24], [4.28, 2.64, 23.85], [5.55, 0.72, 24.5], [4.87, 5.29, 24.68], [5.34, 7.48, 23.73], [1.18, 8.42, 24.42], [1.95, 9.09, 25.1], [2.62, 0.4, 25.79], [5.9, 5.17, 46.32], [5.95, 3.11, 46.41], [2.64, 3.3, 45.84], [2.72, 5.05, 46.2], [4.27, 2.71, 45.38], [4.32, 0.81, 45.37], [0.99, 5.43, 45.23], [0.98, 2.92, 45.11], [4.38, 5.24, 43.39], [4.46, 3.05, 43.34], [1.11, 3.2, 43.18], [1.22, 5.09, 43.17], [2.72, 2.74, 42.37], [2.8, 0.84, 42.32], [6.14, 5.4, 42.17], [6.18, 2.9, 42.12], [2.89, 5.26, 40.38], [2.93, 3.07, 40.34], [6.28, 3.19, 40.22], [6.37, 5.07, 40.17], [1.2, 2.74, 39.35], [1.29, 0.85, 39.3], [4.64, 5.42, 39.17], [4.69, 2.9, 39.14], [1.3, 5.26, 37.37], [1.34, 3.07, 37.33], [4.69, 3.19, 37.21], [4.77, 5.07, 37.16], [6.25, 2.74, 36.34], [6.34, 0.85, 36.28], [3.05, 5.42, 36.16], [3.1, 2.9, 36.13], [6.35, 5.26, 34.36], [6.39, 3.07, 34.32], [3.1, 3.19, 34.2], [3.18, 5.07, 34.15], [4.66, 2.74, 33.33], [4.74, 0.85, 33.27], [1.46, 5.42, 33.15], [1.5, 2.9, 33.12], [4.87, 5.26, 31.4], [4.94, 3.03, 31.33], [1.6, 3.17, 31.17], [1.67, 5.07, 31.13], [3.2, 2.74, 30.39], [3.28, 0.86, 30.33], [6.56, 5.43, 30.15], [0.02, 2.85, 30.12], [3.48, 5.2, 28.47], [3.52, 3.04, 28.35], [0.03, 3.13, 28.15], [0.03, 5.03, 28.18], [1.73, 2.98, 27.42], [1.86, 1.1, 27.4], [5.05, 5.49, 27.09], [5.16, 2.74, 27.17], [5.9, 0.48, 46.32], [5.95, 7.81, 46.41], [2.64, 8.0, 45.84], [2.72, 0.36, 46.2], [4.27, 7.4, 45.38], [4.32, 5.5, 45.37], [0.99, 0.73, 45.23], [0.98, 7.61, 45.11], [4.38, 0.54, 43.39], [4.46, 7.75, 43.34], [1.11, 7.9, 43.18], [1.22, 0.39, 43.17], [2.72, 7.44, 42.37], [2.8, 5.53, 42.32], [6.14, 0.71, 42.17], [6.18, 7.6, 42.12], [2.89, 0.57, 40.38], [2.93, 7.76, 40.34], [6.28, 7.88, 40.22], [6.37, 0.38, 40.17], [1.2, 7.44, 39.35], [1.29, 5.54, 39.3], [4.64, 0.72, 39.17], [4.69, 7.59, 39.14], [1.3, 0.57, 37.37], [1.34, 7.76, 37.33], [4.69, 7.88, 37.21], [4.77, 0.38, 37.16], [6.25, 7.44, 36.34], [6.34, 5.54, 36.28], [3.05, 0.72, 36.16], [3.1, 7.59, 36.13], [6.35, 0.57, 34.36], [6.39, 7.76, 34.32], [3.1, 7.88, 34.2], [3.18, 0.38, 34.15], [4.66, 7.44, 33.33], [4.74, 5.54, 33.27], [1.46, 0.72, 33.15], [1.5, 7.59, 33.12], [4.89, 0.56, 31.39], [4.91, 7.77, 31.31], [1.61, 7.89, 31.17], [1.68, 0.4, 31.15], [3.18, 7.43, 30.33], [3.29, 5.54, 30.33], [6.61, 0.66, 30.06], [0.03, 7.63, 30.1], [3.39, 0.62, 28.45], [3.3, 7.75, 28.24], [0.15, 7.82, 28.08], [0.26, 0.37, 27.99], [1.64, 7.09, 27.32], [1.77, 5.3, 27.63], [5.03, 0.64, 27.02], [5.11, 7.58, 27.29]], "relaxed_positions_A": [[1.83, 4.97, 7.35], [1.46, 5.06, 8.47], [1.13, 5.14, 9.69], [6.59, 5.15, 10.79], [3.69, 0.44, 11.32], [4.73, 7.36, 10.93], [5.07, 2.67, 10.69], [3.88, 8.24, 11.17], [5.46, 6.46, 10.71], [4.66, 1.5, 10.57], [5.55, 3.74, 10.76], [2.43, 1.0, 12.22], [0.52, 5.23, 12.38], [1.7, 0.45, 13.05], [1.46, 4.98, 13.11], [0.97, 0.0, 13.86], [2.35, 4.69, 13.86], [0.0, 0.0, 15.22], [3.32, 4.69, 15.22], [4.98, 2.35, 15.22], [4.98, 7.04, 15.22], [4.29, 3.33, 15.22], [5.67, 1.37, 15.22], [4.29, 6.06, 15.22], [5.67, 8.02, 15.22], [2.35, 4.69, 16.59], [0.97, 0.0, 16.59], [1.66, 4.69, 17.57], [1.66, 0.0, 17.57], [0.97, 4.69, 18.55], [2.35, 0.0, 18.55], [0.0, 4.69, 19.92], [3.32, 0.0, 19.92], [4.98, 7.04, 19.92], [4.98, 2.35, 19.92], [4.29, 8.02, 19.92], [5.67, 6.06, 19.92], [4.29, 1.37, 19.92], [5.67, 3.33, 19.92], [2.29, 0.05, 21.26], [0.94, 4.69, 21.31], [1.14, 9.49, 21.64], [1.7, 4.78, 22.24], [-0.0, 9.55, 22.05], [2.46, 4.9, 23.16], [6.08, 8.97, 23.55], [3.32, 4.43, 24.56], [4.64, 1.87, 24.25], [4.93, 6.57, 23.92], [4.0, 2.86, 24.12], [5.28, 0.81, 24.44], [4.79, 5.49, 24.49], [5.06, 7.62, 23.35], [0.74, 8.4, 24.46], [1.72, 8.81, 25.06], [2.66, -0.24, 25.74], [6.17, 5.03, 46.08], [6.22, 2.97, 46.17], [2.91, 3.16, 45.6], [2.99, 4.91, 45.96], [4.54, 2.57, 45.14], [4.59, 0.66, 45.13], [1.26, 5.28, 44.99], [1.24, 2.77, 44.87], [4.65, 5.1, 43.15], [4.72, 2.91, 43.09], [1.38, 3.06, 42.94], [1.48, 4.95, 42.93], [2.98, 2.6, 42.13], [3.06, 0.69, 42.07], [6.4, 5.26, 41.93], [6.45, 2.76, 41.88], [3.15, 5.12, 40.14], [3.19, 2.93, 40.1], [6.54, 3.05, 39.98], [6.63, 4.93, 39.93], [1.47, 2.6, 39.11], [1.55, 0.7, 39.05], [4.91, 5.27, 38.93], [4.95, 2.76, 38.9], [1.56, 5.12, 37.13], [1.6, 2.93, 37.09], [4.95, 3.05, 36.97], [5.04, 4.93, 36.92], [6.52, 2.6, 36.1], [6.6, 0.7, 36.04], [3.32, 5.27, 35.92], [3.36, 2.76, 35.89], [6.61, 5.12, 34.12], [6.65, 2.93, 34.08], [3.36, 3.05, 33.96], [3.45, 4.93, 33.91], [4.92, 2.6, 33.09], [5.01, 0.7, 33.03], [1.72, 5.27, 32.91], [1.77, 2.76, 32.88], [5.11, 5.12, 31.12], [5.19, 2.93, 31.1], [1.87, 3.05, 30.96], [1.97, 4.95, 30.9], [3.46, 2.6, 30.17], [3.54, 0.71, 30.09], [6.86, 5.28, 29.95], [0.3, 2.77, 29.86], [3.69, 5.05, 28.08], [3.83, 2.85, 28.15], [0.34, 3.02, 27.95], [0.41, 4.99, 27.9], [1.99, 2.75, 27.12], [2.09, 0.89, 27.2], [5.37, 5.48, 26.77], [5.49, 2.51, 27.06], [6.17, 0.33, 46.08], [6.22, 7.66, 46.17], [2.91, 7.86, 45.6], [2.99, 0.22, 45.96], [4.54, 7.26, 45.14], [4.59, 5.36, 45.13], [1.26, 0.59, 44.99], [1.24, 7.47, 44.87], [4.65, 0.4, 43.15], [4.72, 7.6, 43.09], [1.38, 7.76, 42.94], [1.48, 0.25, 42.93], [2.98, 7.29, 42.13], [3.06, 5.39, 42.07], [6.4, 0.57, 41.93], [6.45, 7.45, 41.88], [3.15, 0.42, 40.14], [3.19, 7.62, 40.1], [6.54, 7.74, 39.98], [6.63, 0.24, 39.93], [1.47, 7.29, 39.11], [1.55, 5.4, 39.05], [4.91, 0.58, 38.93], [4.95, 7.45, 38.9], [1.56, 0.42, 37.13], [1.6, 7.62, 37.09], [4.95, 7.74, 36.97], [5.04, 0.24, 36.92], [6.52, 7.29, 36.1], [6.6, 5.4, 36.04], [3.32, 0.58, 35.92], [3.36, 7.45, 35.89], [6.61, 0.42, 34.12], [6.65, 7.62, 34.08], [3.36, 7.74, 33.96], [3.45, 0.24, 33.91], [4.92, 7.29, 33.09], [5.01, 5.4, 33.03], [1.72, 0.58, 32.91], [1.77, 7.45, 32.88], [5.14, 0.4, 31.13], [5.11, 7.61, 31.05], [1.85, 7.73, 30.95], [1.92, 0.24, 30.89], [3.39, 7.28, 30.0], [3.53, 5.38, 29.99], [6.86, 0.55, 29.84], [0.26, 7.44, 29.89], [3.62, 0.46, 28.22], [3.33, 7.59, 27.95], [0.16, 7.64, 27.98], [0.54, 0.07, 27.78], [1.06, 6.17, 27.07], [2.22, 4.67, 26.91], [5.28, 0.47, 26.82], [5.15, 7.49, 27.16]], "largest_force_eV_per_A": 0.058}, "notes_on_the_results": {"warnings": ["Alone, the slab of SiC₂N₄ has states deep in its gap, as a face that isn't fully reconstructed does. Its bare levels, the dipole and the work may therefore be far from a real surface's, and so may the line-up where the crystals hardly bond.", "The joined cell has rearranged, moving an atom of N in SiC₂N₄ by 2.2 Å and an atom of N in ScAlN₂ by 1.3 Å, and another search could end elsewhere.", "Alone, the slab of SiC₂N₄ has rearranged, moving an atom of N by 3.4 Å. Its bare levels are that slab's, and the work is measured against it.", "In the joined cell, through much of the slab of SiC₂N₄, some distances between neighbours have changed by about 0.5 Å beyond any strain, so it may no longer have the structure that is named."]}, "run_times": ["structure search with the learned potential PET-MAD and D3 (168 atoms): 545 s on 16 vCPUs (AMD EPYC).", "r²SCAN+rVV10 potentials and edges of a bulk crystal in our DFT code, 2 runs (8 to 14 atoms): 4 to 5 s each on 16 vCPUs (AMD EPYC).", "HSE06 band edges of a bulk crystal in our DFT code, 2 runs (8 to 14 atoms): 5 to 7 s each on 16 vCPUs (AMD EPYC).", "r²SCAN+rVV10 relaxation of a slab in our DFT code, 4 runs (56 to 168 atoms): 82 to 1,240 s each on 16 vCPUs (AMD EPYC, Intel Xeon).", "r²SCAN+rVV10 single point of a slab in our DFT code, 3 runs (56 to 168 atoms): 30 to 100 s each on 16 vCPUs (AMD EPYC, Intel Xeon)."]}